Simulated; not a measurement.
{"formula": "Rb2SrNb6Cl18", "space_group": "R-3", "property": "Bader charges", "method": {"name": "r²SCAN+rVV10, with Bader's analysis of the density", "program": "our DFT code", "known_error": "In our tests on over 100 crystals, our DFT code's and VASP's mean charges of an element differed by 0.01 e in the median, and by about 0.3 e at most, in perchlorates, where our DFT code's match a calculation with all the electrons."}, "notes": ["Sites are numbered by element in the order of the structure's list, and are given only where an element's atoms differ by 0.05 e or more.", "A Bader charge is not an oxidation state: in a salt it's usually smaller, and in an alloy it also counts how the atoms share the space.", "Our own script averages the atoms' charges, and gives any maximum of the density on a bond between two like atoms of a non-metal or metalloid to those atoms.", "The remaining notes are on the crystal's structure and ground state.", "The gap of a halide in r²SCAN+rVV10 is typically 25 to 35% too narrow, by our tests."], "values": {"mean_charges_e": {"Rb": 0.88, "Sr": 1.64, "Nb": 1.39, "Cl": -0.65}, "charges_of_unlike_sites_e": {"Cl1": -0.63, "Cl2": -0.73, "Cl3": -0.6}, "mean_basin_volumes_Å3": {"Rb": 27.4, "Sr": 18.8, "Nb": 13.7, "Cl": 27.7}}, "structure": {"cell": {"a": 9.348, "c": 25.963}, "sites": [["Rb", "6c", 0, 0, 0.2777], ["Sr", "3a", 0, 0, 0], ["Nb", "18f", 0.031, 0.1938, 0.5457], ["Cl", "18f", 0.0364, 0.2281, 0.3913], ["Cl", "18f", 0.0406, 0.2714, 0.9369], ["Cl", "18f", 0.0678, 0.2467, 0.1664]], "relaxed_in": "r²SCAN+rVV10", "starting_structure": "a guess, made by putting other elements into another crystal's structure, and relaxing or resizing it with learned potentials"}, "ground_state": {"method": "r²SCAN+rVV10", "program": "our DFT code", "energy_above_hull_meV_per_atom": 0, "magnetic_order": "none"}, "run_times": {"this_property": ["Our DFT code, r²SCAN+rVV10 single point with Bader charges (27 atoms, 4×4×4 k-mesh): 14 s on 16 vCPUs (AMD EPYC)."]}}